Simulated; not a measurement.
{"material": "I4₁/amd TbVO₄(110) on 4H SiC(10-10)", "family": "junctions of semiconductors and insulators", "design": {"substrate": "SiC 4H", "film": "TbVO4", "fit": 1}, "method": "One abrupt interface between two stoichiometric slabs in vacuum, at 0 K, with the film strained to the substrate. Indices are on the axes of each space group's standard setting. Each crystal was relaxed beforehand in r²SCAN+rVV10 in VASP. The learned potential PET-MAD ranked its faces and endings, and with D3 chose the arrangement, and but for magnetic metals and some other magnets set the film's thinning and inner displacements and each slab's far face, which DFT holds as they are. r²SCAN+rVV10 in our DFT code (PAW, 480 eV, dipole correction) relaxed up to 6 Å on each side of the interface, and the same atoms of each slab alone, for up to three pairs of endings. The values are those of the pair with the highest work of separation less the cost of its two cuts, which is the potential's less what the bare slabs gain in DFT. Band edges are those of the unstrained bulk crystals in HSE06, plus any spin–orbit shift from r²SCAN in VASP, lined up by the atoms' potentials in each slab's middle, and followed to the interface along any field there.", "check_against_measurements": {"summary": "The valence offsets were compared with published measurements on 103 pairs, whatever face was measured, and the conduction offsets on 40, many of them derived from measured gaps. They were 0.91 and 0.93 eV off (root mean square). Half of the valence offsets were within 0.38 eV, but 19 missed by over 1 eV, and the worst by 3.9 eV. Sorted afterwards, those with a face that is said to be made neutral by a partly filled plane, or with a warning of a field, did no better than predicting no change, and those with a gap of over 6 eV were about 1.2 eV off. The work and the dipole are unchecked. About a fifth of the library was added after this comparison: most of its magnets, ordered alloys and semimetals, every crystal of over 24 atoms, and those with Pr, Nd or a noble gas.", "properties": {"valence offset": {"bar": "missed, with a mean error in a change of 0.92 eV, against a bar of 0.35 and 1.76 for predicting no change", "least_change_taken_as_resolved": "0.95 eV"}, "conduction offset": {"bar": "missed, with a mean error in a change of 0.70 eV, against a bar of 0.35 and 1.42 for predicting no change", "least_change_taken_as_resolved": "0.95 eV"}}}, "known_limit": "Where our DFT code holds a lanthanide's 4f shell in the core, it uses pslibrary's PAW files with an added f projector. That projector was set by agreement with VASP, so a repeat in VASP isn't wholly independent.", "warnings": ["The 4f electrons of Tb are held in the core, as for a trivalent atom, by pslibrary's PAW files with an added f projector that was set by agreement with VASP.", "Nothing tests how far the two crystals would react in time, or whether this interface could be grown. Other faces, endings or oxygen contents can give very different values."], "caution": "Some of these results are doubtful; see the notes after them.", "substrate": {"formula": "SiC", "space_group": "P6_3mc (4H)", "lattice_lengths_A": [3.074, 3.074, 10.063], "face": "(10-10)", "cells_in_the_ending": 1, "outer_planes_before_relaxing": "SiC, Si₂C₂ at 0.9 Å, SiC at 1.8 Å, SiC at 2.7 Å", "on_the_relaxed_bare_face": "each element's outermost atom lies at a depth of 0.0 Å for C and 0.1 Å for Si", "hse06_gap_eV": 3.14, "r2scan_rvv10_gap_without_spin_orbit_coupling_eV": 2.57, "spin_orbit_coupling_included": false, "bare_ionisation_energy_eV": 6.4, "bare_electron_affinity_eV": 3.25}, "film": {"formula": "TbVO4", "space_group": "I4_1/amd", "lattice_lengths_A": [7.128, 7.128, 6.293], "face": "(110)", "cells_in_the_ending": 1, "outer_planes_before_relaxing": "O₂, TbV at 0.9 Å, O₂ at 1.9 Å, O₂ at 2.5 Å", "on_the_relaxed_bare_face": "each element's outermost atom lies at a depth of 0.0 Å for O, 0.9 Å for V and 1.1 Å for Tb", "note": "The lattice lengths are the unstrained crystal's, and the bare levels the strained film's.", "hse06_gap_eV": 4.46, "r2scan_rvv10_gap_without_spin_orbit_coupling_eV": 3.3, "spin_orbit_coupling_included": true, "bare_ionisation_energy_eV": 8.86, "bare_electron_affinity_eV": 4.41}, "fit": "2 cells of TbVO₄(110) on 2 of SiC(10-10), with [001] along [1-210], in 61.9 Å² and 208 atoms; the film is strained by −0.2% and −2.3% in the plane and +1.2% along its normal", "values": {"valence_offset_eV": -2.87, "conduction_offset_eV": -1.55, "work_of_separation_J_per_m2": 1.89, "shortest_distance_across_A": 1.64, "interface_dipole_eV": -0.4, "alignment": "staggered (type II), with the lower conduction edge in TbVO₄ and the higher valence edge in SiC"}, "standard_errors": {}, "definitions": {"valence_offset_eV": "The film's valence edge less the substrate's.", "conduction_offset_eV": "The film's conduction edge less the substrate's.", "work_of_separation_J_per_m2": "The energy to part the interface into two relaxed slabs, with the film still strained.", "shortest_distance_across_A": "The shortest distance between an atom of the substrate and one of the film.", "interface_dipole_eV": "How far joining raises the film's levels against the substrate's, from where a common vacuum level puts them."}, "search": ["the learned potential PET-MAD, with D3's dispersion, relaxed 32 placings, and has a work of separation of 2.14 J/m² for this one", "SiC ends, before relaxing and in one cell of its face, in SiC, Si₂C₂ at 0.9 Å, SiC at 1.8 Å, SiC at 2.7 Å", "TbVO₄ ends, before relaxing and in one cell of its face, in O₂, TbV at 0.9 Å, O₂ at 1.9 Å, O₂ at 2.5 Å", "the potential has no spin, and was given Y in place of Tb"], "other_endings": [], "bonding": "shortest distance across 1.64 Å (O–Si, the film's atom first); contacts within 1.17 times their covalent radii and 0.7 Å of both atoms' shortest: O–Si 4.8 per nm² at 1.64–1.71 Å, V–C 1.6 per nm² at 2.04 Å, Tb–C 1.6 per nm² at 2.41 Å", "structure": {"cell_A": [[6.148, 0.0, 0.0], [0.0, 10.063, 0.0], [0.0, 0.0, 51.84]], "symbols": "Si C Si Si C C Si C Si C Si Si C C Si C Si C Si Si C C Si C Si C Si Si C C Si C Si C Si Si C C Si C Si C Si Si C C Si C Si C Si Si C C Si C Si C Si Si C C Si C Si C Si Si C C Si C Si C Si Si C C Si C Si C Si Si C C Si C Si C Si Si C C Si C Si C Si Si C C Si C Si C Si Si C C Si C O O Tb V O O O O Tb V O O O O Tb V O O O O Tb V O O O O Tb V O O O O Tb V O O O O Tb V O O O O Tb V O O O O Tb V O O O O Tb V O O O O Tb V O O O O Tb V O O O O Tb V O O O O Tb V O O O O Tb V O O O O Tb V O O", "substrate_atoms": 112, "positions_from_the_learned_potential_A": [[1.54, 2.4, 6.69], [1.54, 0.69, 6.63], [3.07, 9.98, 7.24], [3.07, 5.07, 7.55], [3.07, 8.19, 7.48], [3.07, 3.26, 7.25], [1.54, 7.62, 8.21], [1.54, 5.69, 8.28], [0.0, 2.47, 9.19], [6.15, 0.63, 9.16], [1.54, 0.0, 10.03], [1.54, 5.05, 10.09], [1.54, 8.18, 10.07], [1.54, 3.17, 10.02], [3.07, 7.58, 10.93], [3.07, 5.66, 10.93], [1.54, 2.52, 11.82], [1.54, 0.62, 11.82], [3.07, 0.0, 12.71], [3.07, 5.03, 12.71], [3.07, 8.18, 12.71], [3.07, 3.15, 12.71], [1.54, 7.55, 13.6], [1.54, 5.66, 13.6], [0.0, 2.52, 14.48], [0.0, 0.62, 14.48], [1.54, 0.0, 15.37], [1.54, 5.03, 15.37], [1.54, 8.18, 15.37], [1.54, 3.15, 15.37], [3.07, 7.55, 16.26], [3.07, 5.66, 16.26], [1.54, 2.52, 17.15], [1.54, 0.62, 17.15], [3.07, 0.0, 18.03], [3.07, 5.03, 18.03], [3.07, 8.18, 18.03], [3.07, 3.15, 18.03], [1.54, 7.55, 18.92], [1.54, 5.66, 18.92], [0.0, 2.53, 19.82], [0.0, 0.62, 19.82], [1.54, 0.02, 20.71], [1.53, 5.02, 20.7], [1.54, 8.2, 20.69], [1.54, 3.14, 20.68], [3.08, 7.54, 21.54], [3.07, 5.68, 21.58], [1.52, 2.55, 22.54], [1.55, 0.63, 22.52], [6.15, 0.01, 23.34], [6.08, 4.98, 23.38], [0.01, 8.18, 23.3], [6.15, 3.19, 23.27], [1.53, 7.42, 23.9], [1.5, 5.66, 24.23], [4.61, 2.4, 6.69], [4.61, 0.69, 6.63], [6.15, 9.98, 7.24], [6.15, 5.07, 7.55], [6.15, 8.19, 7.48], [6.15, 3.26, 7.25], [4.61, 7.62, 8.21], [4.61, 5.69, 8.28], [3.07, 2.47, 9.19], [3.07, 0.63, 9.16], [4.61, 0.0, 10.03], [4.61, 5.05, 10.09], [4.61, 8.18, 10.07], [4.61, 3.17, 10.02], [6.15, 7.58, 10.93], [6.15, 5.66, 10.93], [4.61, 2.52, 11.82], [4.61, 0.62, 11.82], [6.15, 0.0, 12.71], [6.15, 5.03, 12.71], [6.15, 8.18, 12.71], [6.15, 3.15, 12.71], [4.61, 7.55, 13.6], [4.61, 5.66, 13.6], [3.07, 2.52, 14.48], [3.07, 0.62, 14.48], [4.61, 0.0, 15.37], [4.61, 5.03, 15.37], [4.61, 8.18, 15.37], [4.61, 3.15, 15.37], [6.15, 7.55, 16.26], [6.15, 5.66, 16.26], [4.61, 2.52, 17.15], [4.61, 0.62, 17.15], [6.15, 0.0, 18.03], [6.15, 5.03, 18.03], [6.15, 8.18, 18.03], [6.15, 3.15, 18.03], [4.61, 7.55, 18.92], [4.61, 5.66, 18.92], [3.07, 2.53, 19.82], [3.07, 0.63, 19.81], [4.61, 0.03, 20.7], [4.61, 5.02, 20.7], [4.61, 8.2, 20.69], [4.61, 3.14, 20.68], [6.15, 7.52, 21.52], [6.15, 5.66, 21.57], [4.63, 2.54, 22.54], [4.61, 0.62, 22.49], [3.09, 0.04, 23.36], [3.11, 5.0, 23.38], [3.09, 8.21, 23.37], [3.08, 3.21, 23.18], [4.65, 7.5, 24.19], [4.61, 5.7, 24.22], [1.63, 8.42, 45.21], [1.03, 1.87, 45.2], [5.95, 7.66, 44.09], [5.95, 2.64, 44.34], [1.83, 6.65, 43.37], [0.84, 3.66, 43.38], [5.48, 6.11, 42.57], [3.34, 4.2, 42.58], [1.33, 5.15, 41.71], [4.41, 5.15, 41.66], [5.49, 4.22, 40.74], [3.33, 6.07, 40.73], [1.8, 3.56, 40.08], [0.87, 6.73, 40.07], [5.95, 2.63, 39.14], [5.95, 7.66, 39.13], [1.79, 1.72, 38.19], [0.88, 8.59, 38.19], [2.42, 6.07, 37.53], [0.25, 4.23, 37.53], [4.41, 5.15, 36.59], [1.33, 5.15, 36.59], [2.41, 4.24, 35.64], [0.26, 6.06, 35.64], [1.8, 8.58, 34.99], [0.87, 1.72, 34.98], [5.95, 7.66, 34.04], [5.95, 2.63, 34.03], [1.79, 6.75, 33.09], [0.88, 3.55, 33.09], [5.49, 6.07, 32.43], [3.33, 4.23, 32.43], [1.33, 5.15, 31.48], [4.41, 5.15, 31.49], [5.49, 4.21, 30.54], [3.33, 6.07, 30.53], [1.78, 3.58, 29.88], [0.89, 6.74, 29.84], [5.95, 2.61, 28.95], [5.93, 7.66, 28.94], [1.77, 1.85, 27.96], [0.84, 8.54, 27.91], [2.37, 6.08, 27.06], [0.24, 4.2, 26.95], [4.44, 5.14, 26.59], [1.57, 4.9, 26.11], [2.74, 3.78, 25.88], [4.78, 8.2, 25.69], [4.71, 3.39, 45.21], [4.11, 6.9, 45.2], [2.87, 2.63, 44.09], [2.87, 7.67, 44.34], [4.91, 1.62, 43.37], [3.91, 8.7, 43.38], [2.41, 1.08, 42.57], [0.26, 9.23, 42.58], [4.41, 0.12, 41.71], [1.33, 0.12, 41.66], [2.41, 9.25, 40.74], [0.25, 1.03, 40.73], [4.87, 8.59, 40.08], [3.95, 1.7, 40.07], [2.87, 7.66, 39.14], [2.87, 2.63, 39.13], [4.86, 6.75, 38.19], [3.96, 3.55, 38.19], [5.49, 1.04, 37.53], [3.33, 9.26, 37.53], [1.33, 0.12, 36.59], [4.41, 0.12, 36.59], [5.48, 9.27, 35.64], [3.33, 1.03, 35.64], [4.87, 3.54, 34.99], [3.94, 6.75, 34.98], [2.87, 2.63, 34.04], [2.87, 7.66, 34.03], [4.86, 1.72, 33.09], [3.96, 8.59, 33.09], [2.42, 1.04, 32.43], [0.25, 9.26, 32.43], [4.41, 0.12, 31.48], [1.33, 0.12, 31.49], [2.39, 9.24, 30.53], [0.26, 1.04, 30.52], [4.88, 8.61, 29.84], [3.92, 1.67, 29.86], [2.85, 7.66, 28.94], [2.89, 2.67, 28.98], [4.81, 6.7, 28.09], [4.05, 3.61, 28.18], [5.41, 0.84, 27.3], [3.26, 9.38, 27.41], [1.37, 0.24, 26.61], [4.45, 9.9, 26.26], [6.07, 0.32, 24.94], [3.15, 0.41, 25.03]], "relaxed_positions_A": [[1.54, 2.4, 6.69], [1.54, 0.69, 6.63], [3.07, 9.98, 7.24], [3.07, 5.07, 7.55], [3.07, 8.19, 7.48], [3.07, 3.26, 7.25], [1.54, 7.62, 8.21], [1.54, 5.69, 8.28], [0.0, 2.47, 9.19], [6.15, 0.63, 9.16], [1.54, 0.0, 10.03], [1.54, 5.05, 10.09], [1.54, 8.18, 10.07], [1.54, 3.17, 10.02], [3.07, 7.58, 10.93], [3.07, 5.66, 10.93], [1.54, 2.52, 11.82], [1.54, 0.62, 11.82], [3.07, 0.0, 12.71], [3.07, 5.03, 12.71], [3.07, 8.18, 12.71], [3.07, 3.15, 12.71], [1.54, 7.55, 13.6], [1.54, 5.66, 13.6], [0.0, 2.52, 14.48], [0.0, 0.62, 14.48], [1.54, 0.0, 15.37], [1.54, 5.03, 15.37], [1.54, 8.18, 15.37], [1.54, 3.15, 15.37], [3.07, 7.55, 16.26], [3.07, 5.66, 16.26], [1.54, 2.52, 17.15], [1.54, 0.62, 17.15], [3.07, 0.0, 18.03], [3.07, 5.03, 18.03], [3.07, 8.18, 18.03], [3.07, 3.15, 18.03], [1.54, 7.55, 18.92], [1.54, 5.66, 18.92], [-0.0, 2.53, 19.82], [0.0, 0.63, 19.82], [1.54, 0.02, 20.72], [1.53, 5.01, 20.7], [1.54, 8.19, 20.69], [1.54, 3.14, 20.7], [3.08, 7.53, 21.54], [3.06, 5.67, 21.58], [1.51, 2.55, 22.55], [1.54, 0.64, 22.53], [6.14, 0.0, 23.34], [6.09, 4.96, 23.39], [0.0, 8.18, 23.3], [6.15, 3.16, 23.35], [1.53, 7.42, 23.89], [1.5, 5.67, 24.24], [4.61, 2.4, 6.69], [4.61, 0.69, 6.63], [6.15, 9.98, 7.24], [6.15, 5.07, 7.55], [6.15, 8.19, 7.48], [6.15, 3.26, 7.25], [4.61, 7.62, 8.21], [4.61, 5.69, 8.28], [3.07, 2.47, 9.19], [3.07, 0.63, 9.16], [4.61, 0.0, 10.03], [4.61, 5.05, 10.09], [4.61, 8.18, 10.07], [4.61, 3.17, 10.02], [6.15, 7.58, 10.93], [6.15, 5.66, 10.93], [4.61, 2.52, 11.82], [4.61, 0.62, 11.82], [6.15, 0.0, 12.71], [6.15, 5.03, 12.71], [6.15, 8.18, 12.71], [6.15, 3.15, 12.71], [4.61, 7.55, 13.6], [4.61, 5.66, 13.6], [3.07, 2.52, 14.48], [3.07, 0.62, 14.48], [4.61, 0.0, 15.37], [4.61, 5.03, 15.37], [4.61, 8.18, 15.37], [4.61, 3.15, 15.37], [6.15, 7.55, 16.26], [6.15, 5.66, 16.26], [4.61, 2.52, 17.15], [4.61, 0.62, 17.15], [6.15, 0.0, 18.03], [6.15, 5.03, 18.03], [6.15, 8.18, 18.03], [6.15, 3.15, 18.03], [4.61, 7.55, 18.92], [4.61, 5.66, 18.92], [3.08, 2.53, 19.82], [3.07, 0.63, 19.82], [4.61, 0.03, 20.7], [4.61, 5.01, 20.7], [4.61, 8.2, 20.7], [4.61, 3.13, 20.7], [6.15, 7.51, 21.52], [6.15, 5.65, 21.57], [4.65, 2.54, 22.54], [4.62, 0.62, 22.49], [3.09, 0.04, 23.36], [3.11, 5.01, 23.39], [3.09, 8.21, 23.38], [3.08, 3.2, 23.2], [4.65, 7.5, 24.19], [4.61, 5.7, 24.21], [1.62, 8.45, 45.23], [1.02, 1.91, 45.22], [5.93, 7.7, 44.1], [5.93, 2.67, 44.35], [1.82, 6.68, 43.39], [0.82, 3.7, 43.4], [5.46, 6.15, 42.58], [3.32, 4.23, 42.59], [1.32, 5.18, 41.73], [4.39, 5.18, 41.67], [5.47, 4.26, 40.76], [3.31, 6.1, 40.75], [1.78, 3.59, 40.09], [0.86, 6.77, 40.09], [5.93, 2.67, 39.16], [5.93, 7.7, 39.15], [1.77, 1.75, 38.21], [0.87, 8.62, 38.21], [2.4, 6.1, 37.55], [0.24, 4.26, 37.55], [4.39, 5.18, 36.6], [1.32, 5.18, 36.61], [2.39, 4.27, 35.66], [0.24, 6.09, 35.65], [1.78, 8.61, 35.0], [0.85, 1.75, 35.0], [5.93, 7.7, 34.05], [5.93, 2.67, 34.05], [1.77, 6.78, 33.1], [0.87, 3.59, 33.11], [5.48, 6.1, 32.45], [3.31, 4.26, 32.45], [1.32, 5.18, 31.5], [4.39, 5.18, 31.51], [5.46, 4.24, 30.57], [3.32, 6.11, 30.56], [1.76, 3.61, 29.92], [0.88, 6.78, 29.88], [5.93, 2.65, 28.91], [5.92, 7.69, 28.97], [1.77, 1.88, 27.99], [0.79, 8.58, 27.92], [2.35, 6.13, 27.07], [0.23, 4.23, 27.05], [4.43, 5.18, 26.56], [1.55, 4.93, 26.14], [2.73, 3.81, 25.9], [4.75, 8.14, 25.73], [4.69, 3.42, 45.23], [4.09, 6.94, 45.22], [2.86, 2.67, 44.1], [2.86, 7.7, 44.35], [4.89, 1.65, 43.39], [3.9, 8.73, 43.4], [2.39, 1.11, 42.58], [0.25, 9.26, 42.59], [4.39, 0.15, 41.73], [1.32, 0.15, 41.67], [2.4, 9.29, 40.76], [0.24, 1.07, 40.75], [4.85, 8.62, 40.09], [3.93, 1.74, 40.09], [2.86, 7.7, 39.16], [2.86, 2.67, 39.15], [4.85, 6.78, 38.21], [3.94, 3.59, 38.21], [5.48, 1.07, 37.55], [3.31, 9.3, 37.55], [1.32, 0.15, 36.6], [4.39, 0.15, 36.61], [5.46, 9.3, 35.66], [3.32, 1.06, 35.65], [4.86, 3.58, 35.0], [3.93, 6.78, 35.0], [2.86, 2.67, 34.05], [2.86, 7.7, 34.05], [4.85, 1.75, 33.1], [3.94, 8.62, 33.11], [2.4, 1.07, 32.45], [0.24, 9.3, 32.45], [4.39, 0.15, 31.5], [1.32, 0.15, 31.51], [2.37, 9.27, 30.56], [0.26, 1.09, 30.55], [4.86, 8.64, 29.89], [3.91, 1.71, 29.9], [2.83, 7.7, 28.89], [2.87, 2.71, 29.02], [4.8, 6.71, 28.14], [4.0, 3.66, 28.2], [5.4, 0.88, 27.32], [3.25, 9.38, 27.42], [1.4, 0.27, 26.6], [4.49, 9.89, 26.25], [6.05, 0.28, 24.96], [3.17, 0.41, 25.03]], "largest_force_eV_per_A": 0.031}, "notes_on_the_results": {"warnings": ["Alone, the slab of SiC has states deep in its gap, as a face that isn't fully reconstructed does. Its bare levels, the dipole and the work may therefore be far from a real surface's, and so may the line-up where the crystals hardly bond.", "The joined cell has next to no gap in r²SCAN, so the offsets depend on how the states there are filled.", "The joined cell has rearranged, moving an atom of O in TbVO₄ by 2.6 Å, and another search could end elsewhere."]}, "run_times": ["structure search with the learned potential PET-MAD and D3 (208 atoms): 1,108 s on 16 vCPUs (AMD EPYC).", "r²SCAN+rVV10 potentials and edges of a bulk crystal in our DFT code, 2 runs (8 to 12 atoms): 8 to 9 s each on 16 vCPUs (AMD EPYC).", "HSE06 band edges of a bulk crystal in our DFT code (8 atoms): 6 s on 16 vCPUs (AMD EPYC).", "HSE06 band edges of a bulk crystal in our DFT code (12 atoms): 52 s on 16 vCPUs (AMD EPYC).", "r²SCAN+rVV10 relaxation of a slab in our DFT code, 3 runs (96 to 208 atoms): 88 to 2,019 s each on 16 vCPUs (AMD EPYC, Intel Xeon).", "r²SCAN+rVV10 single point of a slab in our DFT code, 3 runs (96 to 208 atoms): 31 to 151 s each on 16 vCPUs (AMD EPYC, Intel Xeon)."]}